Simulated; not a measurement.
{"formula": "RaRu2O6", "space_group": "P-31m", "property": "magnetic ordering temperature, exchange couplings and magnons", "method": {"name": "r²SCAN linear response, with a classical Monte Carlo", "program": "The DFT code and UppASD 6.0.2"}, "notes": ["These values belong to the calculated collinear order, which may well not be the real one, and another order would have others.", "The spins are turned slightly, with all the electrons free to relax, and the energy is mapped on E = −Σ J e·e over pairs of unit vectors, so a positive J favours parallel spins.", "The magnons are from linear spin-wave theory without anisotropy.", "The Curie–Weiss temperature is much rougher than an ordering temperature, and can have the wrong sign where couplings compete.", "A coupling's neighbours are the number of such pairs that an atom of its first site has, on average.", "With the same couplings, quantum spins S would have mean-field and Curie–Weiss temperatures (S + 1)/S times as large as these classical ones.", "The values leave out spin–orbit coupling.", "The remaining notes are on the crystal's structure and ground state.", "Nearly all the compounds of Ra from which the hull is built are copies of like elements' compounds, so a missing competing phase is likelier than usual.", "The magnetic orders were compared without spin–orbit coupling, which is strong on Ru, and can change which is lowest.", "r²SCAN can choose the wrong magnetic order, or give one to a crystal that really has none."], "caution": "Some of these results are doubtful; see the notes after them.", "structure": {"cell": {"a": 5.262, "c": 5.813}, "sites": [["Ra", "1a", 0, 0, 0], ["Ru", "2d", "1/3", "2/3", 0.5], ["O", "6k", 0.3873, 0, 0.3176]], "relaxed_in": "r²SCAN", "starting_structure": "a guess, made by putting other elements into another crystal's structure, with its cell estimated from like compounds, by learned potentials and a fit to DFT's volumes"}, "values": {"neel_temperature_K": 353, "mean_field_temperature_K": 883, "curie_weiss_temperature_K": -877, "model_keeps_the_order": true, "magnon_bandwidth_meV": 192, "fastest_magnon_speed_km_per_s": 69, "slowest_magnon_speed_km_per_s": 2.7, "mean_spins_with_what_they_induce_μB": {"Ru": 2.39}, "chief_couplings": [{"pair": "Ru–Ru", "distance_Å": 3.04, "neighbours": 3, "spins": "opposed", "J_meV": -70.9}, {"pair": "Ru–Ru", "distance_Å": 5.26, "neighbours": 6, "spins": "parallel", "J_meV": 0.15}, {"pair": "Ru–Ru", "distance_Å": 6.08, "neighbours": 3, "spins": "opposed", "J_meV": -4.4}, {"pair": "Ru–Ru", "distance_Å": 7.84, "neighbours": 6, "spins": "parallel", "J_meV": -0.17}, {"pair": "Ru–Ru", "distance_Å": 7.84, "neighbours": 6, "spins": "parallel", "J_meV": 0.09}]}, "ground_state": {"method": "r²SCAN", "program": "dft", "energy_above_hull_meV_per_atom": 0, "magnetic_order": "antiferromagnetic", "kind_of_order_is_decided_in_this_method": false}, "notes_on_the_results": {"notes": ["In this calculation it is an insulator.", "All of one atom's couplings add up to: Ru +228 meV. In such a sum each counts as positive where it favours this order. The model fades them out between 7 and 14 Å, and each sum is of the faded ones, though the chief couplings are given whole. In the model, parallel spins lie 227 meV per spin above this order, with the structure held.", "In the model this order is stable against every small turn, so no spiral, canting or other order lies lower.", "In one direction its order has next to no stiffness, since its layers or chains are hardly coupled or since couplings cancel, and a lone layer or chain of such spins never quite orders. So the Monte Carlo's figure is only an estimate: the temperature at which the order spreads across the finite sample that was simulated, or across one of its layers. Whether and where the real crystal orders would depend on its anisotropy and on quantum fluctuations, which are left out.", "The response is on a k-mesh of 240 points, with a smearing of 0.05 eV.", "Moments on 4d and 5d elements, here Ru, often shrink when they're turned far, which this model leaves out.", "The remaining notes are on the crystal's structure and ground state.", "The magnetic order is undecided, since the states that were compared may fill their orbitals differently.", "Without a U, the gap in r²SCAN of a compound with moments on an open d shell can be several times too narrow."]}, "run_times": {"this_property": ["r²SCAN single point (9 atoms, 5×5×5 k-mesh, spin-polarised, light settings): 67 s on 4 vCPUs (Intel Xeon).", "r²SCAN single point with exchange couplings (9 atoms, 240 k-points, spin-polarised): 6.3 min on 16 vCPUs (Intel Xeon).", "UppASD, classical Heisenberg Monte Carlo temperature scan with the model's ground state and spin waves (2 spins and 163 couplings per cell, supercells of some thousands of spins): 6.0 min on 2 vCPUs (AMD EPYC).", "Together these used 1.9 vCPU-hours."]}}